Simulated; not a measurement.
{"series": "Adsorption of fluorinating gases on bare amorphous InGaZnO₄", "what_changes": "the gas", "about": "These values are gathered from the members' own records, and the series may have further members that aren't given here. A pair of members is compared in the methods that have both. The methods disagree on it if two put it in opposite orders, each by more than any stated margin, and it's otherwise too close to tell if one is within that margin. Signs are counted likewise. A percentage is null where the mean size is within the margin. Agreement between methods doesn't show that they're right.", "quantities": [{"quantity": "adsorption energy, in eV", "methods_and_checks": ["Plane-wave PAW DFT, with one adsorbate in a periodic slab's cell. A learned potential proposed the poses, r²SCAN+rVV10 relaxed the best, and the other functionals took its lowest structure, which they relaxed again on metals and left as it was elsewhere, so another form may be lower in them. Each value is for the lowest structure found in which the adsorbate stays whole, counted from the clean slab and the free adsorbate, and is negative for binding. A member that reacted in every start, or in effect in its lowest structure, is missing. Reactions weren't searched for and no barrier was calculated, so a member with no remark on a lower product may be only metastable too. Members can also differ in their cell, as each one's coverage shows, and unlike surfaces in their slab's thickness and in how fully they're ended."], "members": [{"member": "HF", "note": "0.9 per nm²; F partly bonded to the surface's Zn at 2.32 Å, hydrogen-bonded, reaching below the outermost atoms; the search also met a lower product of a reaction, at -1.96 eV in r²SCAN+rVV10; its class is unchecked against measurements", "r²SCAN+rVV10": -0.91, "rev-vdW-DF2": -0.73, "RPBE-D3": -0.64, "HSE06-D3": -0.71, "ωB97M-V": -0.77}, {"member": "F2", "note": "0.9 per nm²; no bond to the surface; the search also met a lower product of a reaction, at -4.46 eV in r²SCAN+rVV10; its class is unchecked against measurements", "r²SCAN+rVV10": -0.21, "rev-vdW-DF2": -0.14, "RPBE-D3": -0.05, "HSE06-D3": -0.05, "ωB97M-V": -0.11}, {"member": "NF3", "note": "0.9 per nm²; N partly bonded to the surface's Zn at 2.34 Å; the search also met a lower product of a reaction, at -5.98 eV in r²SCAN+rVV10; its class is unchecked against measurements", "r²SCAN+rVV10": -0.5, "rev-vdW-DF2": -0.31, "RPBE-D3": -0.21, "HSE06-D3": -0.37, "ωB97M-V": -0.44}, {"member": "SF6", "note": "0.9 per nm²; F partly bonded to the surface's Zn at 2.39 Å; its class is unchecked against measurements", "r²SCAN+rVV10": -0.49, "rev-vdW-DF2": -0.28, "RPBE-D3": -0.27, "HSE06-D3": -0.39, "ωB97M-V": -0.44}, {"member": "ClF3", "note": "0.9 per nm²; F bonded to the surface's Zn at 1.97 Å, with 1 Cl–F bond much stretched; the search also met a lower product of a reaction, at -2.86 eV in r²SCAN+rVV10; its class is unchecked against measurements; its own record has a doubt", "r²SCAN+rVV10": -1.3, "rev-vdW-DF2": -1.12, "RPBE-D3": -0.93, "HSE06-D3": -0.96, "ωB97M-V": -0.95}, {"member": "XeF2", "note": "0.9 per nm²; F bonded to the surface's Ga at 2.12 Å; the search also met a lower product of a reaction, at -2.98 eV in r²SCAN+rVV10; its class is unchecked against measurements", "r²SCAN+rVV10": -1.09, "rev-vdW-DF2": -0.74, "RPBE-D3": -0.5, "HSE06-D3": -0.84, "ωB97M-V": -0.99}], "agreement": {"margin": 0.05, "all methods": {"on_each_member's_sign": {"agree": 5, "disagree": 0, "too_close_to_tell": 1}, "on_each_pair's_order": {"agree": 12, "disagree": 1, "too_close_to_tell": 2}}, "rev-vdW-DF2 against r²SCAN+rVV10": {"on_each_member's_sign": {"agree": 6, "disagree": 0}, "on_each_pair's_order": {"agree": 13, "disagree": 0, "too_close_to_tell": 2}, "mean_difference": 0.197, "mean_absolute_difference_as_percent_of_the_mean_size": 26.2, "mean_absolute_difference_in_changes_between_members_as_percent_of_their_mean_size": 19.6}, "RPBE-D3 against r²SCAN+rVV10": {"on_each_member's_sign": {"agree": 5, "disagree": 0, "too_close_to_tell": 1}, "on_each_pair's_order": {"agree": 13, "disagree": 1, "too_close_to_tell": 1}, "mean_difference": 0.317, "mean_absolute_difference_as_percent_of_the_mean_size": 42.2, "mean_absolute_difference_in_changes_between_members_as_percent_of_their_mean_size": 34.2}, "HSE06-D3 against r²SCAN+rVV10": {"on_each_member's_sign": {"agree": 5, "disagree": 0, "too_close_to_tell": 1}, "on_each_pair's_order": {"agree": 14, "disagree": 0, "too_close_to_tell": 1}, "mean_difference": 0.197, "mean_absolute_difference_as_percent_of_the_mean_size": 26.2, "mean_absolute_difference_in_changes_between_members_as_percent_of_their_mean_size": 20.9}, "ωB97M-V against r²SCAN+rVV10": {"on_each_member's_sign": {"agree": 6, "disagree": 0}, "on_each_pair's_order": {"agree": 13, "disagree": 0, "too_close_to_tell": 2}, "mean_difference": 0.133, "mean_absolute_difference_as_percent_of_the_mean_size": 17.8, "mean_absolute_difference_in_changes_between_members_as_percent_of_their_mean_size": 22.7}}}]}